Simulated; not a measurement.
{"formula": "Ba2GdAlTe5", "space_group": "P-1", "property": "altermagnetism and spin splitting", "method": {"name": "r²SCAN+rVV10", "program": "dft", "known_error": "Its classing of a given order agreed with a second analysis for all 137 antiferromagnets in our tests, so it is as sure as the calculated order and structure."}, "notes": ["The values leave out spin–orbit coupling.", "The remaining notes are on the crystal's structure and ground state.", "The gap in r²SCAN+rVV10 is typically 20 to 30% too narrow, by our tests.", "With spin–orbit coupling a gap in r²SCAN+rVV10 is usually too narrow, so it needn't be nearer the real one than the gap without.", "r²SCAN+rVV10 can choose the wrong magnetic order, or give one to a crystal that really has none."], "values": {"is_altermagnet": false, "largest_spin_moment_within_a_sphere_μB": 7.02}, "structure": {"cell": {"a": 7.786, "b": 9.251, "c": 10.107, "alpha": 103.39, "beta": 102.83, "gamma": 107.37}, "sites": [["Ba", "2i", 0.1357, 0.4791, 0.2924], ["Ba", "2i", 0.1506, 0.9877, 0.2902], ["Gd", "2i", 0.4992, 0.2328, 0.9983], ["Al", "2i", 0.3071, 0.3731, 0.6904], ["Te", "2i", 0.0152, 0.7598, 0.508], ["Te", "2i", 0.1956, 0.9083, 0.942], ["Te", "2i", 0.2048, 0.408, 0.929], ["Te", "2i", 0.4852, 0.6574, 0.6832], ["Te", "2i", 0.4888, 0.1772, 0.6802]], "relaxed_in": "r²SCAN+rVV10", "starting_structure": "a guess, made by putting other elements into another crystal's structure, and relaxing or resizing it with learned potentials"}, "ground_state": {"method": "r²SCAN+rVV10", "program": "dft", "energy_above_hull_meV_per_atom": 0, "magnetic_order": "antiferromagnetic"}, "notes_on_the_results": {"notes": ["In the calculated order, spins are opposed in all of the Gd–Gd pairs at 4.32 Å and in all at 4.93 Å. The real crystal's pattern can be another.", "It isn't an altermagnet, since an inversion takes one spin's atoms to the other's, which makes the two spins' bands the same at every k-point. None of the orders that were searched is one."]}}